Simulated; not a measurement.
{"formula": "BaAc2PtO5", "space_group": "P4/mbm", "property": "effective masses", "method": {"name": "r²SCAN without spin–orbit coupling or phonons, as the bare bands' conductivity masses, averaged over each edge's carriers at 300 K", "program": "The DFT code and BoltzTraP2 26.3.1", "known_error": "We have no test on the edges of a gap that may lie between d levels, whose masses depend strongly on the functional."}, "notes": ["A carrier's mass is the harmonic mean over directions.", "The distance to the next band is the least at one k-point, among the states within 0.1 eV of the edge.", "Spin–orbit coupling on its heavy atoms can change the masses markedly.", "The remaining notes are on the crystal's structure and ground state.", "In our tests on compounds of Rh, Ir, Pd, Pt or Au with oxygen or a halogen, the gap in r²SCAN was typically 30 to 50% narrower than HSE06's, which may itself be too wide.", "With spin–orbit coupling a gap in r²SCAN is usually too narrow, so it needn't be nearer the real one than the gap without."], "structure": {"cell": {"a": 7.13, "c": 5.987}, "sites": [["Ba", "2a", 0, 0, 0], ["Pt", "2d", 0, 0.5, 0], ["Ac", "4h", 0.1747, 0.6747, 0.5], ["O", "2b", 0, 0, 0.5], ["O", "8k", 0.3595, 0.8595, 0.241]], "relaxed_in": "r²SCAN", "starting_structure": "a guess, made by putting other elements into another crystal's structure, and relaxing or resizing it with learned potentials"}, "values": {"electron_mass_mₑ": 0.75, "electron_masses_by_direction_mₑ": {"in the ab plane": 0.64, "along c": 1.2}, "electron_density_of_states_mass_mₑ": 1.2, "effective_density_of_conduction_states_at_300_K_per_cm3": 3.3e+19, "conduction_bottom_at": "M", "distance_to_the_next_conduction_band_eV": 0.0, "hole_mass_mₑ": 2.7, "hole_masses_by_direction_mₑ": {"in the ab plane": 4.8, "along c": 1.5}, "hole_density_of_states_mass_mₑ": 3.3, "effective_density_of_valence_states_at_300_K_per_cm3": 1.5e+20, "valence_top_at": "Z", "distance_to_the_next_valence_band_eV": 0.0}, "ground_state": {"method": "r²SCAN", "program": "dft", "energy_above_hull_meV_per_atom": 0, "magnetic_order": "none"}, "notes_on_the_results": {"notes": ["Two bands meet at the conduction bottom, to within 5 meV."]}, "run_times": {"this_property": ["r²SCAN single point with band energies (18 atoms, 36 k-points, bands at 27 k-points): 42 s on 4 vCPUs (Intel Xeon).", "r²SCAN single point with band energies, 4 runs (18 atoms, 36 k-points): from 28 s (bands at 143 k-points) to 55 s (bands at 320 k-points) on 16 vCPUs (Intel Xeon), summing to 3.1 min.", "BoltzTraP2, band interpolation and Boltzmann transport (18 atoms, 8 bands, 348 irreducible k-points): 5 s on 4 vCPUs (AMD EPYC).", "Together these used 54 vCPU-minutes."]}}